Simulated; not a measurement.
{"formula": "RaLa3Sc4O11(OH)", "space_group": "Pm", "property": "Bader charges", "method": {"name": "r²SCAN, with Bader's analysis of the density", "program": "our DFT code", "known_error": "In our tests on over 100 crystals, our DFT code's and VASP's mean charges of an element differed by 0.01 e in the median, and by about 0.3 e at most, in perchlorates, where our DFT code's match a calculation with all the electrons."}, "notes": ["Sites are numbered by element in the order of the structure's list, and are given only where an element's atoms differ by 0.05 e or more.", "A Bader charge is not an oxidation state: in a salt it's usually smaller, and in an alloy it also counts how the atoms share the space.", "Our own script averages the atoms' charges, and gives any maximum of the density on a bond between two like atoms of a non-metal or metalloid to those atoms.", "The values leave out spin–orbit coupling.", "The remaining notes are on the crystal's structure and ground state.", "Nearly all the compounds of Ra from which the hull is built are copies of like elements' compounds, so a missing competing phase is likelier than usual.", "The gap in r²SCAN is typically 20 to 30% too narrow, by our tests."], "values": {"mean_charges_e": {"Ra": 1.58, "La": 2.13, "Sc": 2.07, "O": -1.4, "H": 0.56}, "charges_of_unlike_sites_e": {"O1": -1.36, "O2": -1.42, "O3": -1.39, "O4": -1.37, "O5": -1.41, "O6": -1.4, "O7": -1.4, "O8": -1.41}, "mean_basin_volumes_Å3": {"Ra": 24.0, "La": 18.5, "Sc": 8.3, "O": 13.6, "H": 1.4}}, "structure": {"cell": {"a": 5.772, "b": 8.224, "c": 5.846, "beta": 91.09}, "sites": [["Ra", "1a", 0.0001, 0, 0.0013], ["La", "1a", 0.4866, 0, 0.4672], ["La", "1b", 0.5183, 0.5, 0.5423], ["La", "1b", 0.9894, 0.5, 0.0624], ["Sc", "2c", 0.0098, 0.2527, 0.5228], ["Sc", "2c", 0.4995, 0.2693, 0.0147], ["O", "1a", 0.546, 0, 0.0352], ["O", "1a", 0.8987, 0, 0.5105], ["O", "1b", 0.1032, 0.5, 0.5025], ["O", "1b", 0.3959, 0.5, 0.9686], ["O", "2c", 0.2407, 0.2248, 0.2466], ["O", "2c", 0.3074, 0.191, 0.7236], ["O", "2c", 0.7304, 0.3089, 0.2905], ["O", "2c", 0.7866, 0.3112, 0.7982], ["H", "1a", 0.4372, 0, 0.9061]], "relaxed_in": "r²SCAN", "starting_structure": "a guess, made by putting other elements into another crystal's structure, with its cell estimated from like compounds, by learned potentials and a fit to DFT's volumes"}, "ground_state": {"method": "r²SCAN", "program": "our DFT code", "energy_above_hull_meV_per_atom": 46, "magnetic_order": "none"}, "run_times": {"this_property": ["Our DFT code, r²SCAN single point with Bader charges (21 atoms, 150 k-points): 22 s on 16 vCPUs (Intel Xeon)."]}}